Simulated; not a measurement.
{"formula": "SrVF7", "space_group": "P2_1/m", "property": "elastic stiffness", "method": {"name": "r²SCAN, from the stresses under strains of about 1% with the atoms relaxed, at 0 K", "program": "dft", "known_error": "In our tests of r²SCAN on semiconductors and insulators without moments, the bulk modulus was typically 6% from the measured one (167 crystals), and the shear modulus 4%, mostly too high (57)."}, "notes": ["The constants are the independent ones, in Voigt's notation, with x along a and y in the plane of a and b.", "The first three moduli are a polycrystal's, as Hill's means of Reuss's and Voigt's bounds, and they give the sound speeds and the Debye temperature. The hydrostatic bulk modulus is a single crystal's, in the limit of zero pressure. The minimum conductivity is Cahill's estimate of what vibrations alone would carry in the same solid fully disordered, at high temperature, and isn't the crystal's.", "An elastically stable crystal can still have unstable vibrations.", "The remaining notes are on the crystal's structure and ground state.", "The gap of a halide in r²SCAN is typically 25 to 35% too narrow, by our tests."], "values": {"bulk_modulus_GPa": 57.0, "shear_modulus_GPa": 29.1, "young_modulus_GPa": 74.6, "poisson_ratio": 0.28, "elastically_stable": true, "elastic_constants_GPa": {"C11": 82.4, "C12": 34.9, "C13": 34.2, "C22": 105, "C23": 44.7, "C33": 107, "C44": 31.1, "C55": 37.1, "C66": 23.1, "C15": -0.1, "C25": -3.8, "C35": 18.1, "C46": -2.5}, "density_g_per_cm3": 4.09, "hydrostatic_bulk_modulus_GPa": 56.1, "bulk_modulus_bounds_GPa": [56.1, 57.9], "shear_modulus_bounds_GPa": [27.9, 30.3], "universal_anisotropy_index": 0.44, "bulk_over_shear_modulus": 1.96, "young_moduli_along_x_y_z_GPa": [66.2, 77.2, 72.1], "linear_compressibilities_along_x_y_z_per_TPa": [8.02, 4.56, 5.25], "longitudinal_sound_speed_km_per_s": 4.84, "transverse_sound_speed_km_per_s": 2.67, "mean_sound_speed_km_per_s": 2.97, "debye_temperature_K": 384, "minimum_lattice_thermal_conductivity_W_per_m_K": 1.1}, "structure": {"cell": {"a": 4.751, "b": 7.094, "c": 6.562, "beta": 94.73}, "sites": [["Sr", "2e", 0.0328, 0.25, 0.3232], ["V", "2e", 0.458, 0.25, 0.7851], ["F", "2e", 0.1748, 0.25, 0.9499], ["F", "2e", 0.5633, 0.25, 0.51], ["F", "2e", 0.6407, 0.25, 0.0483], ["F", "4f", 0.1886, 0.0777, 0.6483], ["F", "4f", 0.3367, 0.5409, 0.2143]], "relaxed_in": "r²SCAN", "starting_structure": "a guess, made by putting other elements into another crystal's structure, and relaxing or resizing it with learned potentials"}, "ground_state": {"method": "r²SCAN", "program": "dft", "energy_above_hull_meV_per_atom": 60, "magnetic_order": "none"}, "run_times": {"this_property": ["r²SCAN relaxation in a fixed cell for the elastic constants, 9 runs (18 atoms, 90 k-points): from 13 s (3 steps) to 38 s (5 steps) on 16 vCPUs (Intel Xeon), summing to 3.5 min."]}}